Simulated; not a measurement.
{"series": "Paramagnetic Cr on a site of a group-IV crystal, at the charge 0, with S = 1", "what_changes": "the host or the site, and with them perhaps the atom that holds the spin", "about": "These values are gathered from the members' own records, and the series may have further members that aren't given here. A pair of members is compared in the methods that have both. The methods disagree on it if two put it in opposite orders, each by more than any stated margin, and it's otherwise too close to tell if one is within that margin. Signs are counted likewise. A percentage is null where the mean size is within the margin. Agreement between methods doesn't show that they're right.", "quantities": [{"quantity": "the isotropic hyperfine coupling of ⁵³Cr, in MHz", "methods_and_checks": ["These are calculated by DFT in VASP, in HSE06, a dielectric-dependent PBE0, r²SCAN and PBEsol, all at HSE06's static structure, with no spin–orbit coupling. Even in the hybrids, a small isotropic part can be off by tens of per cent or more for that reason, as each record's tests on radicals show. Each cell has one k-point. For the same spin density a coupling goes as 1/S. Against measured couplings, HSE06's median error in size was 7% for nuclei other than transition-metal guests' own, which passed our check, and 39% for those, which missed it: d³ and d⁵ ions were too small, and the d⁷ and d⁸ ions of Co, Ni and Cu too large."], "members": [{"member": "Cr_C(0) in diamond", "HSE06": 7.29, "DD-PBE0": 7.76, "PBEsol": 9.66}, {"member": "Cr_Ge(0) in germanium", "note": "has opposed spins", "HSE06": 12.6, "DD-PBE0": 10.8, "PBEsol": 11.9}, {"member": "Cr_Si(0) in 3C-SiC", "note": "its own record has a further note", "HSE06": 16.4, "DD-PBE0": 16.4, "PBEsol": 17.5}, {"member": "Cr_Si(0) in 4H-SiC", "note": "on the quasi-cubic site of Si", "HSE06": 16.4, "DD-PBE0": 16.3, "PBEsol": 17.5}, {"member": "Cr_Si(0) in SiGe, ordered as zinc blende (the real alloy is random)", "note": "has opposed spins", "HSE06": 13.3, "DD-PBE0": 11.6, "PBEsol": 12.1}, {"member": "Cr_Si(0) in silicon", "note": "has opposed spins", "HSE06": 10.2, "DD-PBE0": 9.13, "PBEsol": 10.0}]}, {"quantity": "the net spin in the space that is nearer to the guest than to any other atom, in electrons", "methods_and_checks": ["These are calculated by DFT in VASP, in HSE06, a dielectric-dependent PBE0, r²SCAN and PBEsol, all at HSE06's static structure, with no spin–orbit coupling. Even in the hybrids, a small isotropic part can be off by tens of per cent or more for that reason, as each record's tests on radicals show. Each cell has one k-point. For the same spin density a coupling goes as 1/S. Against measured couplings, HSE06's median error in size was 7% for nuclei other than transition-metal guests' own, which passed our check, and 39% for those, which missed it: d³ and d⁵ ions were too small, and the d⁷ and d⁸ ions of Co, Ni and Cu too large."], "members": [{"member": "Cr_C(0) in diamond", "HSE06": 1.977, "DD-PBE0": 1.923, "r²SCAN": 1.872, "PBEsol": 1.803}, {"member": "Cr_Ge(0) in germanium", "note": "has opposed spins", "HSE06": 3.574, "DD-PBE0": 3.154, "r²SCAN": 3.273, "PBEsol": 2.936}, {"member": "Cr_Si(0) in 3C-SiC", "note": "its own record has a further note", "HSE06": 2.204, "DD-PBE0": 2.104, "r²SCAN": 2.069, "PBEsol": 1.945}, {"member": "Cr_Si(0) in 4H-SiC", "note": "on the quasi-cubic site of Si", "HSE06": 2.212, "DD-PBE0": 2.121, "r²SCAN": 2.078, "PBEsol": 1.954}, {"member": "Cr_Si(0) in SiGe, ordered as zinc blende (the real alloy is random)", "note": "has opposed spins", "HSE06": 3.565, "DD-PBE0": 3.183, "r²SCAN": 3.265, "PBEsol": 2.914}, {"member": "Cr_Si(0) in silicon", "note": "has opposed spins", "HSE06": 3.407, "DD-PBE0": 3.001, "r²SCAN": 3.055, "PBEsol": 2.683}], "agreement": {"margin": 0.02, "all methods": {"on_each_member's_sign": {"agree": 6, "disagree": 0}, "on_each_pair's_order": {"agree": 13, "disagree": 1, "too_close_to_tell": 1}}, "DD-PBE0 against HSE06": {"on_each_member's_sign": {"agree": 6, "disagree": 0}, "on_each_pair's_order": {"agree": 13, "disagree": 0, "too_close_to_tell": 2}, "mean_difference": -0.242, "mean_absolute_difference_as_percent_of_the_mean_size": 8.6, "mean_absolute_difference_in_changes_between_members_as_percent_of_their_mean_size": 23.0}, "r²SCAN against HSE06": {"on_each_member's_sign": {"agree": 6, "disagree": 0}, "on_each_pair's_order": {"agree": 13, "disagree": 0, "too_close_to_tell": 2}, "mean_difference": -0.221, "mean_absolute_difference_as_percent_of_the_mean_size": 7.8, "mean_absolute_difference_in_changes_between_members_as_percent_of_their_mean_size": 14.3}, "PBEsol against HSE06": {"on_each_member's_sign": {"agree": 6, "disagree": 0}, "on_each_pair's_order": {"agree": 13, "disagree": 0, "too_close_to_tell": 2}, "mean_difference": -0.451, "mean_absolute_difference_as_percent_of_the_mean_size": 16.0, "mean_absolute_difference_in_changes_between_members_as_percent_of_their_mean_size": 32.5}}}]}